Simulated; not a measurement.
{"reaction": "Pt(CH3)2(CO)2 + Cl2 → Pt(CH3)2Cl2(CO)2", "what": "Oxidative addition in the gas: the metal inserts into the Cl–Cl bond of Cl2.", "about": "One reaction of two uncharged molecules in the gas. The first is a precursor for atomic layer or chemical vapour deposition, a fragment of one or the product of its earlier exchanges, and the other a co-reactant, etchant, by-product or radical that it may meet. Such reactions run where doses overlap, and are only analogues of those on a surface. The reaction was listed by rule, so the same pair may react faster in another way, and its molecules may never have been made. Each is taken as a monomer, though some, such as BH3 and many of Al's, dimerise. Formulas show which atoms are joined, and no multiple bonds.", "method": {"program": "PySCF 2.15.1, in Gaussian basis sets with density fitting. Elements beyond Kr have scalar-relativistic core potentials, and lighter ones no relativity.", "search": "The learned potential OrbMol-v2 searched each molecule's shapes, conformers and spins. It sought the path from random guesses with the bonds half made, and by drawing the free molecules together, and followed each saddle down on both sides. Isomers of one complex are taken to interconvert freely.", "structures": "The lowest few forms of each molecule and the lowest path's saddles were relaxed in ωB97X-D3(BJ), in def2-TZVP with def2-SVP on C and H. So were that path's intermediates, and the reactants' complex and the deepest one where the potential binds them by over 34 kJ/mol, in one whole spin. That functional also gave the harmonic vibrations (by finite differences), the dipoles, the Mayer bond orders and the Hirshfeld charges, whose free atoms are spherical, spin-restricted Hartree–Fock ones.", "energies": "Single points on those structures in def2-TZVPD, with no counterpoise correction. ωB97M-V is the main method, and each molecule has the spin that is lowest in it. Open shells are unrestricted, and so is a singlet saddle, pair's complex or molecule with a partly filled d shell, where ωB97X-D3(BJ) finds that lower. Those states were tested for stability only in that functional, from which the others start. The d⁰ molecules of Cr, Ru and Os were tested too, unless a doubt says otherwise, but are taken as open shells only where all four functionals prefer that by 8 kJ/mol or more, since exact exchange favours it. Other singlet molecules are restricted and untested. r²SCAN has no exact exchange, and usually puts barriers too low. Spin–orbit coupling is left out, but for the levels of free O, OH and halogen atoms, which are from separate first-order PBE0 runs in our DFT code.", "CCSD(T)": "On restricted Hartree–Fock orbitals with a frozen core, in def2-TZVPP, plus MP2's change on going to def2-QZVPP. It isn't extrapolated to a complete basis. Transition metals' outer s and p shells, and the d shells of Ga to Br and In to I, are correlated in these valence bases with no counterpoise correction, which overbinds their saddles and complexes (by up to 26 kJ/mol, or 39%, in a few tests in MP2).", "thermal_terms": "Ideal gases at 1 bar, of rigid rotors with unscaled harmonic vibrations, each in one conformer. The entropy of modes under about 100 cm⁻¹ is damped by Grimme's formula. All the methods share these terms."}, "known_errors": ["Against measurements on small molecules, ωB97M-V missed three of our five marks. Its reaction enthalpies are off by 7 kJ/mol on average (8%) in 27 cases with no transition metal, which passed, and by 20 (24%) in 14 with one, which missed. Its 16 rates of abstraction are off threefold on average, which passed. Its 12 other rates are off twentyfold, and their changes between like cases by 106%, which missed. The worst are its only two of transition metals: Ti(NMe2)4 with NH3 is ten million times too slow, for no known reason, and Fe(CO)4 with H2, which changes spin, 20,000 times too fast. Its 20 activation energies are off by 7 kJ/mol (42%), which missed. In that order CCSD(T), which lacks that Ti case, is off by 6%, 16%, elevenfold, eightfold and 21%. Four more cases have no calculated rate. Nearly all the rates are of silanes and germanes, and none is of Mo, W, Ru, Rh or Ir, nor of an exchange between centres, a silylation, an addition to an oxo or a transfer of O.", "In 47 random cases with a rate, most of them small, a separate search from other random starts gave one over ten times higher in 1 (2%), by 300,000 times, and over ten times lower in 2.", "DFT refines only the potential's lowest saddle for a stage, unless that fails. "], "molecules": {"Pt(CH3)2(CO)2": {"spin": "singlet", "charges_e": ["Pt +0.27"], "dipole_D": 1.46, "symmetry_number": 2}, "Cl2": {"spin": "singlet", "reacting_bonds": ["Cl–Cl 1.98 Å, order 1.10"], "charges_e": ["Cl -0.00"], "dipole_D": 0.0, "symmetry_number": 2}, "Pt(CH3)2Cl2(CO)2": {"spin": "singlet", "reacting_bonds": ["Pt–Cl 2.32 Å, order 0.80"], "charges_e": ["Pt +0.47"], "dipole_D": 1.6, "symmetry_number": 2}}, "the_parted_bond_in_the_product": "Cl–Cl 4.65 Å, order 0.12", "reaction_enthalpy_at_298_K_kJ_mol": {"ωB97M-V": -152.7, "PW6B95-D3(BJ)": -141.2, "PBE0-D3(BJ)": -140.9, "r²SCAN-D4": -152.6, "CCSD(T)": -161.6, "range": "20.7 kJ/mol, 14% of their mean size", "signs": "agree"}, "of_which_zero_point_kJ_mol": 6.6, "reaction_entropy_at_298_K_J_mol_K": -158.3, "ωB97M-V_reaction_free_energy_at_1_bar_kJ_mol": {"100 °C": -93.3, "200 °C": -77.0, "300 °C": -60.9, "400 °C": -44.9}, "paths": [{"whole_spin": "singlet", "tries": 128, "path": "The lowest found, which DFT didn't confirm whole, so it has no rate. A lower one may exist.", "stages": [{"no_saddle_in_DFT": "The potential has one between the reactants' complex and the product. DFT converged no saddle from it.", "electronic_energy_of_the_potentials_saddle_over_the_free_reactants_kJ_mol": {"ωB97M-V": 128.6, "PW6B95-D3(BJ)": 104.8, "PBE0-D3(BJ)": 102.8, "r²SCAN-D4": 71.8, "range": "56.8 kJ/mol, 56% of their mean size", "signs": "agree"}}]}], "run_times": ["search over shapes, conformers and spins, with the learned potential OrbMol-v2, 3 runs (2 to 15 atoms): 12 to 60 s each on 4 vCPUs (AMD EPYC).", "ωB97X-D3(BJ) relaxations and vibrations, and single points in four functionals, in PySCF, 2 runs (13 to 15 atoms): 477 to 2,094 s each on 8 vCPUs (AMD EPYC, Intel Xeon).", "ωB97X-D3(BJ) relaxations and vibrations, and single points in four functionals, in PySCF (2 atoms): 15 s on 4 vCPUs (Intel Xeon).", "search for a reaction's path, with the learned potential OrbMol-v2, 2 runs (15 atoms): 428 to 680 s each on 16 vCPUs (AMD EPYC).", "ωB97X-D3(BJ) saddle search and vibrations, and single points in four functionals, in PySCF (15 atoms): 14,116 s on 8 vCPUs (AMD EPYC).", "CCSD(T) in a triple-zeta basis, and MP2 in that and a quadruple-zeta one, in PySCF (13 atoms): 2,012 s on 16 vCPUs (Intel Xeon).", "CCSD(T) in a triple-zeta basis, and MP2 in that and a quadruple-zeta one, in PySCF (2 atoms): 20 s on 4 vCPUs (AMD EPYC).", "CCSD(T) in a triple-zeta basis, and MP2 in that and a quadruple-zeta one, in PySCF (15 atoms): 7,191 s on 32 vCPUs (AMD EPYC)."]}